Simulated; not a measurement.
{"formula": "Be3P2", "space_group": "P4_2/nmc", "property": "band gap", "method": {"name": "HSE06, without phonons or spin–orbit coupling, but for the values that name the coupling", "program": "dft", "known_error": "In our tests on 150 semiconductors to which it gave 1 to 4 eV, HSE06 missed the measured gap by 0.3 eV on average, and was up to about 1 eV too narrow in ionic ones."}, "caution": "The crystal's structure or ground state is in some doubt; see the notes after the results.", "structure": {"origin_choice": 2, "cell": {"a": 7.184, "c": 10.239}, "sites": [["Be", "8g", 0.25, 0.0096, 0.1302], ["Be", "8g", 0.25, 0.5013, 0.3806], ["Be", "8g", 0.25, 0.5103, 0.8704], ["P", "4c", 0.75, 0.25, 0.5022], ["P", "4d", 0.25, 0.25, 0.4948], ["P", "8f", -0.0001, 1.0001, 0.25]], "relaxed_in": "r²SCAN", "starting_structure": "a guess, made by putting other elements into another crystal's structure, and relaxing or resizing it with learned potentials"}, "values": {"band_gap_eV": 1.41, "gap_type": "direct", "valence_top_at": "Γ", "conduction_bottom_at": "Γ", "least_direct_gap_eV": 1.41, "band_gap_with_spin_orbit_eV": 1.39}, "ground_state": {"method": "r²SCAN", "program": "dft", "energy_above_hull_meV_per_atom": 0, "band_gap_eV": 1.13, "magnetic_order": "none"}, "notes_on_the_results": {"notes": ["The gap with spin–orbit coupling is HSE06's, less the 0.02 eV that the coupling takes from the gap in r²SCAN on this structure.", "The remaining notes are on the crystal's structure and ground state.", "Learned potentials relaxed some other structures of this formula and put them higher, and DFT didn't calculate them, so one may still be lower."]}, "run_times": {"this_property": ["HSE06 single point (40 atoms, 32 k-points): 35 s on 32 vCPUs (Intel Xeon).", "r²SCAN+SOC single point with band energies (40 atoms, 36 k-points, with a search for the band edges over many further k-points): 25 s on 16 vCPUs (Intel Xeon).", "Together these used 25 vCPU-minutes.", "Of these, the runs added for a study of the band edges with spin–orbit coupling (methods run: r²SCAN+SOC) used 6.7 vCPU-minutes.", "A calculation may also rest on runs that weren't added for it."]}}